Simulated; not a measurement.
{"material": "F-43m ZnSe(110) on R-3m CuGaO₂(01-12)", "family": "junctions of semiconductors and insulators", "design": {"substrate": "CuGaO2", "film": "ZnSe", "fit": 1}, "method": "One abrupt interface between two stoichiometric slabs in vacuum, at 0 K, with the film strained to the substrate. Indices are on the axes of each space group's standard setting. Each crystal was relaxed beforehand in r²SCAN+rVV10 in VASP. The learned potential PET-MAD ranked its faces and endings, and with D3 chose the arrangement, and but for magnetic metals and some other magnets set the film's thinning and inner displacements and each slab's far face, which DFT holds as they are. r²SCAN+rVV10 in our DFT code (PAW, 480 eV, dipole correction) relaxed up to 6 Å on each side of the interface, and the same atoms of each slab alone, for up to three pairs of endings. The values are those of the pair with the highest work of separation less the cost of its two cuts, which is the potential's less what the bare slabs gain in DFT. Band edges are those of the unstrained bulk crystals in HSE06, plus any spin–orbit shift from r²SCAN in VASP, lined up by the atoms' potentials in each slab's middle, and followed to the interface along any field there.", "check_against_measurements": {"summary": "The valence offsets were compared with published measurements on 103 pairs, whatever face was measured, and the conduction offsets on 40, many of them derived from measured gaps. They were 0.91 and 0.93 eV off (root mean square). Half of the valence offsets were within 0.38 eV, but 19 missed by over 1 eV, and the worst by 3.9 eV. Sorted afterwards, those with a face that is said to be made neutral by a partly filled plane, or with a warning of a field, did no better than predicting no change, and those with a gap of over 6 eV were about 1.2 eV off. The work and the dipole are unchecked. About a fifth of the library was added after this comparison: most of its magnets, ordered alloys and semimetals, every crystal of over 24 atoms, and those with Pr, Nd or a noble gas.", "properties": {"valence offset": {"bar": "missed, with a mean error in a change of 0.92 eV, against a bar of 0.35 and 1.76 for predicting no change", "least_change_taken_as_resolved": "0.95 eV"}, "conduction offset": {"bar": "missed, with a mean error in a change of 0.70 eV, against a bar of 0.35 and 1.42 for predicting no change", "least_change_taken_as_resolved": "0.95 eV"}}}, "known_limit": "Our DFT code often warns that a k-mesh, which is shifted off Γ, lacks the crystal's symmetry. For 107 bulk crystals with that warning, the HSE06 gaps were within 0.1 eV of VASP's. Its effect on the slabs is untested.", "warnings": ["Nothing tests how far the two crystals would react in time, or whether this interface could be grown. Other faces, endings or oxygen contents can give very different values."], "substrate": {"formula": "CuGaO2", "space_group": "R-3m", "lattice_lengths_A": [2.96, 2.96, 17.18], "face": "(01-12)", "cells_in_the_ending": 1, "outer_planes_before_relaxing": "O, CuGa at 0.5 Å, O at 1.1 Å, O at 2.5 Å", "on_the_relaxed_bare_face": "each element's outermost atom lies at a depth of 0.0 Å for O, 0.6 Å for Cu and 0.6 Å for Ga", "hse06_gap_eV": 2.44, "r2scan_rvv10_gap_without_spin_orbit_coupling_eV": 1.27, "spin_orbit_coupling_included": true, "bare_ionisation_energy_eV": 5.92, "bare_electron_affinity_eV": 3.47}, "film": {"formula": "ZnSe", "space_group": "F-43m", "lattice_lengths_A": [5.645, 5.645, 5.645], "face": "(110)", "cells_in_the_ending": 1, "outer_planes_before_relaxing": "ZnSe, ZnSe at 2.0 Å", "on_the_relaxed_bare_face": "each element's outermost atom lies at a depth of 0.0 Å for Se and 0.6 Å for Zn", "note": "The lattice lengths are the unstrained crystal's, and the bare levels the strained film's.", "hse06_gap_eV": 2.34, "r2scan_rvv10_gap_without_spin_orbit_coupling_eV": 1.87, "spin_orbit_coupling_included": true, "bare_ionisation_energy_eV": 6.18, "bare_electron_affinity_eV": 3.83}, "fit": "3 cells of ZnSe(110) on 4 of CuGaO₂(01-12), with [001] along [2-1-10], in 70.8 Å² and 204 atoms; the film is strained by +4.9% and −0.2% in the plane and −1.9% along its normal", "values": {"valence_offset_eV": 0.03, "conduction_offset_eV": -0.06, "work_of_separation_J_per_m2": 0.47, "shortest_distance_across_A": 2.1, "interface_dipole_eV": 0.29, "alignment": "between types I and II, as the two valence edges are nearly level"}, "standard_errors": {}, "definitions": {"valence_offset_eV": "The film's valence edge less the substrate's.", "conduction_offset_eV": "The film's conduction edge less the substrate's.", "work_of_separation_J_per_m2": "The energy to part the interface into two relaxed slabs, with the film still strained.", "shortest_distance_across_A": "The shortest distance between an atom of the substrate and one of the film.", "interface_dipole_eV": "How far joining raises the film's levels against the substrate's, from where a common vacuum level puts them."}, "search": ["the learned potential PET-MAD, with D3's dispersion, relaxed 32 placings, and has a work of separation of 0.47 J/m² for this one", "CuGaO₂ ends, before relaxing and in one cell of its face, in O, CuGa at 0.5 Å, O at 1.1 Å, O at 2.5 Å", "ZnSe ends, before relaxing and in one cell of its face, in ZnSe, ZnSe at 2.0 Å"], "other_endings": [], "bonding": "shortest distance across 2.10 Å (Zn–O, the film's atom first); contacts within 1.17 times their covalent radii and 0.7 Å of both atoms' shortest: Zn–O 2.8 per nm² at 2.10–2.15 Å, Se–Ga 2.8 per nm² at 2.66–2.81 Å, Zn–Cu 1.4 per nm² at 2.72 Å", "structure": {"cell_A": [[5.92, 0.0, 0.0], [0.0, 11.953, 0.0], [0.0, 0.0, 53.76]], "symbols": "O Cu Ga O O Cu Ga O O Cu Ga O O Cu Ga O O Cu Ga O O Cu Ga O O Cu Ga O O Cu Ga O O Cu Ga O O Cu Ga O O Cu Ga O O Cu Ga O O Cu Ga O O Cu Ga O O Cu Ga O O Cu Ga O O Cu Ga O O Cu Ga O O Cu Ga O O Cu Ga O O Cu Ga O O Cu Ga O O Cu Ga O O Cu Ga O O Cu Ga O O Cu Ga O O Cu Ga O O Cu Ga O O Cu Ga O O Cu Ga O O Cu Ga O O Cu Ga O O Cu Ga O O Cu Ga O O Cu Ga O O Cu Ga O Zn Se Zn Se Zn Se Zn Se Zn Se Zn Se Zn Se Zn Se Zn Se Zn Se Zn Se Zn Se Zn Se Zn Se Zn Se Zn Se Zn Se Zn Se Zn Se Zn Se Zn Se Zn Se Zn Se Zn Se Zn Se Zn Se Zn Se Zn Se Zn Se Zn Se", "substrate_atoms": 144, "positions_from_the_learned_potential_A": [[5.92, 1.85, 6.7], [0.0, 0.08, 7.27], [1.48, 2.86, 7.28], [2.96, 4.23, 7.65], [1.48, 2.61, 9.2], [1.48, 0.84, 9.7], [5.92, 3.85, 9.64], [1.48, 5.04, 10.18], [0.0, 3.35, 11.58], [0.0, 1.58, 12.1], [1.48, 4.57, 12.1], [2.96, 5.78, 12.63], [1.48, 4.09, 14.03], [1.48, 2.31, 14.56], [0.0, 5.3, 14.56], [1.48, 0.54, 15.09], [0.0, 4.82, 16.49], [0.0, 3.04, 17.02], [1.48, 0.06, 17.02], [2.96, 1.27, 17.55], [1.48, 5.55, 18.94], [1.48, 3.78, 19.47], [0.0, 0.79, 19.47], [1.48, 2.0, 20.0], [0.0, 0.31, 21.4], [0.0, 4.51, 21.93], [1.48, 1.52, 21.93], [2.97, 2.73, 22.43], [1.48, 1.05, 23.83], [1.48, 5.28, 24.34], [5.91, 2.26, 24.35], [1.48, 3.5, 24.78], [0.04, 1.81, 26.25], [0.09, 0.01, 26.64], [1.45, 3.16, 26.67], [2.9, 4.11, 27.44], [5.92, 7.83, 6.7], [0.0, 6.06, 7.27], [1.48, 8.84, 7.28], [2.96, 10.2, 7.65], [1.48, 8.59, 9.2], [1.48, 6.81, 9.7], [5.92, 9.82, 9.64], [1.48, 11.01, 10.18], [0.0, 9.33, 11.58], [0.0, 7.55, 12.1], [1.48, 10.54, 12.1], [2.96, 11.76, 12.63], [1.48, 10.06, 14.03], [1.48, 8.29, 14.56], [0.0, 11.28, 14.56], [1.48, 6.51, 15.09], [0.0, 10.79, 16.49], [0.0, 9.02, 17.02], [1.48, 6.03, 17.02], [2.96, 7.25, 17.55], [1.48, 11.53, 18.94], [1.48, 9.75, 19.47], [0.0, 6.77, 19.47], [1.48, 7.98, 20.0], [0.0, 6.28, 21.4], [0.0, 10.49, 21.93], [1.48, 7.5, 21.93], [2.97, 8.7, 22.46], [1.49, 7.04, 23.88], [1.49, 11.23, 24.33], [5.9, 8.22, 24.43], [1.49, 9.44, 24.84], [0.01, 7.8, 26.42], [5.9, 5.96, 26.86], [1.47, 9.15, 26.74], [2.89, 10.3, 27.34], [2.96, 1.85, 6.7], [2.96, 0.08, 7.27], [4.44, 2.86, 7.28], [0.0, 4.23, 7.65], [4.44, 2.61, 9.2], [4.44, 0.84, 9.7], [2.96, 3.85, 9.64], [4.44, 5.04, 10.18], [2.96, 3.35, 11.58], [2.96, 1.58, 12.1], [4.44, 4.57, 12.1], [5.92, 5.78, 12.63], [4.44, 4.09, 14.03], [4.44, 2.31, 14.56], [2.96, 5.3, 14.56], [4.44, 0.54, 15.09], [2.96, 4.82, 16.49], [2.96, 3.04, 17.02], [4.44, 0.06, 17.02], [5.92, 1.27, 17.55], [4.44, 5.55, 18.94], [4.44, 3.78, 19.47], [2.96, 0.79, 19.47], [4.44, 2.0, 20.0], [2.96, 0.31, 21.4], [2.96, 4.51, 21.93], [4.44, 1.52, 21.93], [5.91, 2.73, 22.44], [4.44, 1.03, 23.84], [4.44, 5.25, 24.41], [2.97, 2.27, 24.34], [4.43, 3.47, 24.88], [2.92, 1.84, 26.27], [2.84, 0.04, 26.62], [4.46, 3.01, 26.84], [0.0, 4.14, 27.29], [2.96, 7.83, 6.7], [2.96, 6.06, 7.27], [4.44, 8.84, 7.28], [0.0, 10.2, 7.65], [4.44, 8.59, 9.2], [4.44, 6.81, 9.7], [2.96, 9.82, 9.64], [4.44, 11.01, 10.18], [2.96, 9.33, 11.58], [2.96, 7.55, 12.1], [4.44, 10.54, 12.1], [5.92, 11.76, 12.63], [4.44, 10.06, 14.03], [4.44, 8.29, 14.56], [2.96, 11.28, 14.56], [4.44, 6.51, 15.09], [2.96, 10.79, 16.49], [2.96, 9.02, 17.02], [4.44, 6.03, 17.02], [5.92, 7.25, 17.55], [4.44, 11.53, 18.94], [4.44, 9.75, 19.47], [2.96, 6.77, 19.47], [4.44, 7.98, 20.0], [2.96, 6.28, 21.4], [2.96, 10.49, 21.93], [4.44, 7.5, 21.93], [5.91, 8.7, 22.47], [4.44, 7.02, 23.89], [4.43, 11.21, 24.39], [2.98, 8.23, 24.42], [4.43, 9.44, 24.94], [2.95, 7.83, 26.49], [2.94, 5.97, 26.91], [4.46, 9.12, 26.94], [0.06, 10.25, 27.23], [0.42, 5.49, 46.44], [1.57, 7.48, 47.06], [2.96, 3.5, 45.07], [4.43, 5.49, 44.98], [0.02, 5.48, 43.02], [1.49, 3.49, 43.05], [2.97, 3.49, 41.08], [4.43, 5.48, 41.08], [0.01, 5.48, 39.13], [1.47, 3.49, 39.13], [2.97, 3.49, 37.17], [4.43, 5.48, 37.17], [0.01, 5.48, 35.21], [1.47, 3.49, 35.21], [2.94, 3.43, 33.23], [4.4, 5.44, 33.32], [0.0, 5.42, 31.41], [1.46, 3.48, 31.22], [3.16, 3.71, 29.5], [4.58, 5.65, 29.45], [0.42, 9.47, 46.44], [1.57, 11.46, 47.06], [2.96, 7.48, 45.07], [4.43, 9.47, 44.98], [0.02, 9.47, 43.02], [1.49, 7.48, 43.05], [2.97, 7.47, 41.08], [4.43, 9.46, 41.08], [0.01, 9.46, 39.13], [1.47, 7.47, 39.13], [2.97, 7.47, 37.17], [4.43, 9.46, 37.17], [0.01, 9.46, 35.21], [1.47, 7.47, 35.21], [3.04, 7.49, 33.36], [4.43, 9.52, 33.28], [0.1, 9.53, 31.39], [1.37, 7.45, 31.54], [3.23, 7.38, 30.17], [4.45, 9.28, 29.57], [0.42, 1.5, 46.44], [1.57, 3.5, 47.06], [2.96, 11.46, 45.07], [4.43, 1.5, 44.98], [0.02, 1.5, 43.02], [1.49, 11.46, 43.05], [2.97, 11.46, 41.08], [4.43, 1.49, 41.08], [0.01, 1.49, 39.13], [1.47, 11.45, 39.13], [2.97, 11.46, 37.17], [4.43, 1.49, 37.17], [0.01, 1.49, 35.21], [1.47, 11.45, 35.21], [2.93, 11.5, 33.2], [4.47, 1.49, 33.18], [5.88, 1.5, 31.12], [1.5, 11.5, 31.13], [3.13, 11.28, 29.26], [4.35, 1.54, 29.18]], "relaxed_positions_A": [[5.92, 1.85, 6.7], [0.0, 0.08, 7.27], [1.48, 2.86, 7.28], [2.96, 4.23, 7.65], [1.48, 2.61, 9.2], [1.48, 0.84, 9.7], [5.92, 3.85, 9.64], [1.48, 5.04, 10.18], [0.0, 3.35, 11.58], [0.0, 1.58, 12.1], [1.48, 4.57, 12.1], [2.96, 5.78, 12.63], [1.48, 4.09, 14.03], [1.48, 2.31, 14.56], [0.0, 5.3, 14.56], [1.48, 0.54, 15.09], [0.0, 4.82, 16.49], [0.0, 3.04, 17.02], [1.48, 0.06, 17.02], [2.96, 1.27, 17.55], [1.48, 5.55, 18.94], [1.48, 3.78, 19.47], [0.0, 0.79, 19.47], [1.48, 2.0, 20.0], [0.0, 0.31, 21.4], [0.0, 4.51, 21.93], [1.48, 1.52, 21.93], [2.97, 2.74, 22.43], [1.48, 1.06, 23.83], [1.48, 5.28, 24.34], [5.91, 2.26, 24.35], [1.49, 3.5, 24.79], [0.03, 1.8, 26.26], [0.07, 0.01, 26.67], [1.45, 3.15, 26.67], [2.9, 4.12, 27.45], [5.92, 7.83, 6.7], [0.0, 6.06, 7.27], [1.48, 8.84, 7.28], [2.96, 10.2, 7.65], [1.48, 8.59, 9.2], [1.48, 6.81, 9.7], [5.92, 9.82, 9.64], [1.48, 11.01, 10.18], [0.0, 9.33, 11.58], [0.0, 7.55, 12.1], [1.48, 10.54, 12.1], [2.96, 11.76, 12.63], [1.48, 10.06, 14.03], [1.48, 8.29, 14.56], [0.0, 11.28, 14.56], [1.48, 6.51, 15.09], [0.0, 10.79, 16.49], [0.0, 9.02, 17.02], [1.48, 6.03, 17.02], [2.96, 7.25, 17.55], [1.48, 11.53, 18.94], [1.48, 9.75, 19.47], [0.0, 6.77, 19.47], [1.48, 7.98, 20.0], [0.0, 6.28, 21.4], [0.0, 10.49, 21.93], [1.48, 7.5, 21.93], [2.97, 8.71, 22.46], [1.49, 7.05, 23.88], [1.48, 11.23, 24.32], [5.91, 8.23, 24.42], [1.49, 9.45, 24.84], [0.02, 7.79, 26.4], [5.93, 5.96, 26.8], [1.47, 9.15, 26.74], [2.9, 10.3, 27.34], [2.96, 1.85, 6.7], [2.96, 0.08, 7.27], [4.44, 2.86, 7.28], [0.0, 4.23, 7.65], [4.44, 2.61, 9.2], [4.44, 0.84, 9.7], [2.96, 3.85, 9.64], [4.44, 5.04, 10.18], [2.96, 3.35, 11.58], [2.96, 1.58, 12.1], [4.44, 4.57, 12.1], [5.92, 5.78, 12.63], [4.44, 4.09, 14.03], [4.44, 2.31, 14.56], [2.96, 5.3, 14.56], [4.44, 0.54, 15.09], [2.96, 4.82, 16.49], [2.96, 3.04, 17.02], [4.44, 0.06, 17.02], [5.92, 1.27, 17.55], [4.44, 5.55, 18.94], [4.44, 3.78, 19.47], [2.96, 0.79, 19.47], [4.44, 2.0, 20.0], [2.96, 0.31, 21.4], [2.96, 4.51, 21.93], [4.44, 1.52, 21.93], [5.91, 2.74, 22.44], [4.44, 1.04, 23.85], [4.44, 5.25, 24.4], [2.97, 2.27, 24.34], [4.43, 3.47, 24.88], [2.92, 1.84, 26.27], [2.85, 0.04, 26.63], [4.46, 3.03, 26.82], [0.0, 4.15, 27.27], [2.96, 7.83, 6.7], [2.96, 6.06, 7.27], [4.44, 8.84, 7.28], [0.0, 10.2, 7.65], [4.44, 8.59, 9.2], [4.44, 6.81, 9.7], [2.96, 9.82, 9.64], [4.44, 11.01, 10.18], [2.96, 9.33, 11.58], [2.96, 7.55, 12.1], [4.44, 10.54, 12.1], [5.92, 11.76, 12.63], [4.44, 10.06, 14.03], [4.44, 8.29, 14.56], [2.96, 11.28, 14.56], [4.44, 6.51, 15.09], [2.96, 10.79, 16.49], [2.96, 9.02, 17.02], [4.44, 6.03, 17.02], [5.92, 7.25, 17.55], [4.44, 11.53, 18.94], [4.44, 9.75, 19.47], [2.96, 6.77, 19.47], [4.44, 7.98, 20.0], [2.96, 6.28, 21.4], [2.96, 10.49, 21.93], [4.44, 7.5, 21.93], [5.91, 8.71, 22.47], [4.44, 7.02, 23.89], [4.43, 11.21, 24.37], [2.97, 8.23, 24.41], [4.43, 9.44, 24.94], [2.95, 7.83, 26.48], [2.92, 5.97, 26.9], [4.46, 9.12, 26.92], [0.05, 10.24, 27.23], [0.42, 5.49, 46.45], [1.57, 7.48, 47.08], [2.96, 3.5, 45.08], [4.43, 5.49, 45.0], [0.02, 5.49, 43.03], [1.49, 3.5, 43.07], [2.97, 3.49, 41.1], [4.43, 5.48, 41.1], [0.01, 5.48, 39.14], [1.47, 3.49, 39.14], [2.97, 3.49, 37.19], [4.43, 5.48, 37.19], [0.01, 5.48, 35.23], [1.47, 3.49, 35.23], [2.94, 3.43, 33.24], [4.39, 5.44, 33.35], [0.0, 5.42, 31.44], [1.47, 3.48, 31.24], [3.16, 3.71, 29.49], [4.59, 5.63, 29.48], [0.42, 9.48, 46.45], [1.57, 11.47, 47.08], [2.96, 7.48, 45.08], [4.43, 9.47, 45.0], [0.02, 9.47, 43.03], [1.49, 7.48, 43.07], [2.97, 7.47, 41.1], [4.43, 9.47, 41.1], [0.01, 9.47, 39.14], [1.47, 7.47, 39.14], [2.97, 7.47, 37.19], [4.43, 9.47, 37.19], [0.01, 9.47, 35.23], [1.47, 7.47, 35.23], [3.04, 7.49, 33.37], [4.43, 9.52, 33.3], [0.09, 9.54, 31.4], [1.37, 7.46, 31.56], [3.23, 7.36, 30.17], [4.46, 9.27, 29.57], [0.42, 1.51, 46.45], [1.57, 3.5, 47.08], [2.96, 11.47, 45.08], [4.43, 1.51, 45.0], [0.02, 1.5, 43.03], [1.49, 11.46, 43.07], [2.97, 11.46, 41.1], [4.43, 1.5, 41.1], [0.01, 1.5, 39.14], [1.47, 11.46, 39.14], [2.97, 11.46, 37.19], [4.43, 1.5, 37.19], [0.01, 1.5, 35.23], [1.47, 11.46, 35.23], [2.93, 11.51, 33.2], [4.47, 1.49, 33.2], [5.88, 1.5, 31.12], [1.51, 11.49, 31.14], [3.15, 11.28, 29.23], [4.35, 1.54, 29.2]], "largest_force_eV_per_A": 0.054}, "run_times": ["structure search with the learned potential PET-MAD and D3 (204 atoms): 364 s on 16 vCPUs (AMD EPYC).", "r²SCAN+rVV10 potentials and edges of a bulk crystal in our DFT code, 2 runs (2 to 4 atoms): 4 to 5 s each on 16 vCPUs (AMD EPYC, Intel Xeon).", "HSE06 band edges of a bulk crystal in our DFT code, 2 runs (2 to 4 atoms): 6 to 13 s each on 16 vCPUs (AMD EPYC, Intel Xeon).", "r²SCAN+rVV10 relaxation of a slab in our DFT code, 3 runs (60 to 204 atoms): 81 to 1,277 s each on 16 vCPUs (Intel Xeon).", "r²SCAN+rVV10 single point of a slab in our DFT code, 3 runs (60 to 204 atoms): 41 to 468 s each on 16 vCPUs (Intel Xeon)."]}